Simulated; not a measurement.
{"formula": "Y6Mg23Si", "space_group": "Fm-3m", "property": "orbital make-up of the electronic states", "method": {"name": "r²SCAN, with Löwdin's projections of the states", "program": "our DFT code", "known_error": "In our tests on 61 crystals, our DFT code and VASP agreed within 0.05 eV on a centre and 1 point on a share nine times in ten, but another choice of orbitals often changes a share by 10 to 60% of itself, and typically moves a centre by 0.1 eV, or by 0.3 for an early metal's d and 0.7 for a metal's p."}, "notes": ["Our DFT code projects the states on free atoms' orbitals, made orthogonal by Löwdin's method, and our own script averages over energy, so counts and shares are approximate.", "A shell's centre is the mean energy of the middle 80% of its filled states, over all its element's atoms, and its marks are the means around their 10% and 90% points. Its count includes its share of the bonds, so a formally empty shell has one too.", "Energies are from the Fermi level, and states are counted down to −17 eV. A shell may have gaps between its marks, so its centre is a mean and needn't be a level. Weight in a distant band can pull a mark far out, and the centre too.", "Densities of states are of both spins, and are converged to about 5%, except beside narrow peaks and in dips. Those at the Fermi level are averaged over about 0.1 eV, so beside a steep edge they take in its tail.", "The d shell of Y is wide enough to take in part of the neighbours' states, so its weight in the filled states and at the Fermi level can be too high."], "caution": "Some of these results are doubtful; see the notes after them.", "structure": {"cell": {"a": 14.296}, "sites": [["Y", "24e", 0.3006, 0, 0], ["Mg", "4a", 0, 0, 0], ["Mg", "24d", 0, 0.25, 0.25], ["Mg", "32f", 0.1213, 0.1213, 0.1213], ["Mg", "32f", 0.3312, 0.3312, 0.3312], ["Si", "4b", 0.5, 0.5, 0.5]], "relaxed_in": "r²SCAN", "starting_structure": "a guess, made by putting other elements into another crystal's structure, and relaxing or resizing it with learned potentials"}, "values": {"filled_shells": {"Y 4d": {"electrons_per_atom": 2.5, "centre_eV": -1.28, "lower_mark_eV": -3.5, "upper_mark_eV": -0.2}, "Si 3p": {"electrons_per_atom": 3.3, "centre_eV": -1.97, "lower_mark_eV": -3.1, "upper_mark_eV": -0.9}}, "states_at_the_fermi_level_per_eV_per_atom": 0.53, "mean_states_per_eV_per_atom_in_ranges_from_the_fermi_level": {"−1.5 to 0 eV": 0.57, "−0.3 to 0 eV": 0.49, "0 to 0.3 eV": 0.56, "0 to 1.5 eV": 0.52}, "shares_at_the_fermi_level_percent": {"Y 4d": 45, "Si 3p": 1, "the rest": 55}, "states_at_the_fermi_level_per_eV_per_atom_of_its_element": {"Y 4d": 1.18, "Si 3p": 0.11}}, "ground_state": {"method": "r²SCAN", "program": "our DFT code", "energy_above_hull_meV_per_atom": 0, "magnetic_order": "none"}, "notes_on_the_results": {"notes": ["Within 1.5 eV of the Fermi level the density of states, per eV and atom and averaged over about 0.1 eV, is highest (0.69) at −0.85 eV. It stays above half of that from −2.88 to +0.58 eV, which reaches beyond those 1.5 eV. Within 1.5 eV of the Fermi level it is lowest (0.34) at +0.60 eV.", "The rest of the states lies in shells that aren't named, such as most elements' outer s, or in no orbital, as between the atoms. At the Fermi level it is so large that the named shells are a poor description. Most metals' empty p shells aren't projected on, so their neighbours' counts and shares take in part of that weight."]}, "run_times": {"this_property": ["Our DFT code, r²SCAN single point with density of states (30 atoms, 5×5×5 k-mesh, 8×8×8 k-mesh for the density of states): 58 s on 16 vCPUs (Intel Xeon)."]}}